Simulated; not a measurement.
{"formula": "RbLi2(OH)3", "space_group": "P2_1/m", "property": "orbital make-up of the electronic states", "method": {"name": "r²SCAN, with Löwdin's projections of the states", "program": "our DFT code", "known_error": "In our tests on 61 crystals, our DFT code and VASP agreed within 0.05 eV on a centre and 1 point on a share nine times in ten, but another choice of orbitals often changes a share by 10 to 60% of itself, and typically moves a centre by 0.1 eV, or by 0.3 for an early metal's d and 0.7 for a metal's p."}, "notes": ["Our DFT code projects the states on free atoms' orbitals, made orthogonal by Löwdin's method, and our own script averages over energy, so counts and shares are approximate.", "A shell's centre is the mean energy of the middle 80% of its filled states, over all its element's atoms, and its marks are the means around their 10% and 90% points. Its count includes its share of the bonds, so a formally empty shell has one too.", "What a shell has below the lowest energy that is counted, as in the 2s bands of N, O and F, is left out, so its count can be short.", "Energies are from the valence-band top, and states are counted down to −12 eV, or −17 for Rb 4p. A shell may have gaps between its marks, so its centre is a mean and needn't be a level. Weight in a distant band can pull a mark far out, and the centre too.", "The shares of the highest filled and the lowest empty state are means over any states that are degenerate with them. Those within 0.3 eV can differ, since a flatter band nearby can outweigh that state.", "These states are calculated without spin–orbit coupling, which would split Rb 4p.", "The remaining notes are on the crystal's structure and ground state.", "The gap in r²SCAN is typically 20 to 30% too narrow, by our tests."], "caution": "Some of these results are doubtful; see the notes after them.", "values": {"filled_shells": {"Rb 4p": {"electrons_per_atom": 5.9, "centre_eV": -8.84, "lower_mark_eV": -8.9, "upper_mark_eV": -8.8}, "O 2p": {"electrons_per_atom": 5.3, "centre_eV": -1.57, "lower_mark_eV": -4.7, "upper_mark_eV": -0.2}, "H 1s": {"electrons_per_atom": 0.3, "centre_eV": -4.48, "lower_mark_eV": -5.2, "upper_mark_eV": -3.8}}, "shares_within_0.3_eV_of_the_valence_band_top_percent": {"O 2p": 97, "the rest": 3}, "shares_within_0.3_eV_of_the_conduction_band_bottom_percent": {"H 1s": 8, "O 2p": 5, "the rest": 88}, "shares_of_the_highest_filled_state_percent": {"O 2p": 98, "the rest": 2}, "shares_of_the_lowest_empty_state_percent": {"H 1s": 7, "O 2p": 3, "the rest": 90}}, "structure": {"cell": {"a": 5.885, "b": 5.179, "c": 6.115, "beta": 103.21}, "sites": [["Rb", "2e", 0.1582, 0.25, 0.2776], ["Li", "4f", 0.3486, 0.0042, 0.8163], ["O", "2e", 0.099, 0.25, 0.7961], ["O", "2e", 0.6106, 0.25, 0.923], ["O", "2e", 0.6824, 0.25, 0.4149], ["H", "2e", 0.6198, 0.25, 0.547], ["H", "2e", 0.7636, 0.25, 0.8896], ["H", "2e", 0.9788, 0.25, 0.6581]], "relaxed_in": "r²SCAN", "starting_structure": "a guess, made by putting other elements into another crystal's structure, and relaxing or resizing it with learned potentials"}, "ground_state": {"method": "r²SCAN", "program": "our DFT code", "energy_above_hull_meV_per_atom": 0, "magnetic_order": "none"}, "notes_on_the_results": {"notes": ["The highest energy at which Rb 4p holds most of the states is −8.71 eV, and the next band begins 3.45 eV above that.", "The rest of the states lies in shells that aren't named, such as most elements' outer s, or in no orbital, as between the atoms. At the conduction-band bottom it is so large that the named shells are a poor description. Most metals' empty p shells aren't projected on, so their neighbours' counts and shares take in part of that weight."]}, "run_times": {"this_property": ["Our DFT code, r²SCAN single point with density of states (18 atoms, 5×5×5 k-mesh, 1,100-point k-mesh for the density of states): 29 s on 16 vCPUs (Intel Xeon)."]}}